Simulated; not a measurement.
{"formula": "Sr(AsF6)2", "space_group": "I-42d", "property": "dielectric response", "method": {"name": "r²SCAN perturbation theory, at 0 K", "program": "dft", "known_error": "In our tests against measurements, in r²SCAN, electronic permittivities of main-group and closed-shell compounds were typically 4% too high (65 crystals)."}, "notes": ["The indices and the reflectance, at normal incidence, hold well below the gap and above the vibrations, and the polarisability is by Clausius and Mossotti's relation. A single permittivity is a mean over directions, and the single index and the reflectance follow from the mean electronic permittivity. The principal indices are listed lowest first, and the birefringence is their spread.", "Tensors have x along a and y in the plane of a and b, and a Born tensor is that of the atom at its site's listed position, with a row for each direction of the field. An element's sites are numbered in the structure's order.", "The listed frequencies are harmonic, at Γ and transverse, with each degenerate set given once. Stability away from Γ wasn't calculated.", "The remaining notes are on the crystal's structure and ground state.", "The gap of a halide in r²SCAN is typically 25 to 35% too narrow, by our tests."], "caution": "Some of these results are doubtful; see the notes after them.", "values": {"static_permittivity": null, "electronic_permittivity": 1.76, "ionic_permittivity": null, "refractive_index": 1.33, "principal_refractive_indices": [1.322, 1.322, 1.339], "birefringence": 0.017, "reflectance_below_the_gap": 0.02, "electronic_polarisability_Å3_per_formula_unit": 12.6, "static_permittivity_tensor": null, "electronic_permittivity_tensor": [[1.75, 0, 0], [0, 1.75, 0], [0, 0, 1.79]], "born_charges_e": [{"site": "Sr", "mean": 2.43, "tensor": [[2.32, -0.12, 0], [0.12, 2.32, 0], [0, 0, 2.64]]}, {"site": "As", "mean": 3.79, "tensor": [[3.2, 0, 0], [0.22, 4.34, 0], [0, 0, 3.83]]}, {"site": "F1", "mean": -0.85, "tensor": [[-0.64, -0.06, -0.07], [-0.08, -0.69, -0.2], [-0.07, -0.2, -1.2]]}, {"site": "F2", "mean": -0.71, "tensor": [[-0.67, -0.08, 0.1], [-0.1, -0.7, 0.23], [0.1, 0.23, -0.76]]}, {"site": "F3", "mean": -0.94, "tensor": [[-0.56, -0.16, 0], [-0.18, -1.66, -0.07], [-0.02, -0.13, -0.61]]}], "infrared_active_frequencies_cm-1": [16, 27, 35, 58, 65, 78, 92, 103, 140, 153, 159, 222, 246, 250, 257, 345, 350, 351, 366, 378, 392, 396, 399, 404, 542, 548, 554, 621, 632, 646, 734, 737, 742], "permittivity_that_each_adds": null, "other_optical_frequencies_cm-1": [51, 76, 79, 80, 86, 97, 159, 219, 222, 224, 245, 253, 254, 349, 354, 355, 368, 370, 380, 402, 403, 413, 542, 545, 569, 650, 653, 653, 741, 742, 752], "highest_polar_longitudinal_frequency_cm-1": 765}, "structure": {"cell": {"a": 7.994, "c": 16.248}, "sites": [["Sr", "4a", 0, 0, 0], ["As", "8c", 0, 0, 0.2202], ["F", "16e", 0.0506, 0.1398, 0.8601], ["F", "16e", 0.0553, 0.1456, 0.7087], ["F", "16e", 0.0756, 0.2075, 0.2169]], "relaxed_in": "r²SCAN", "starting_structure": "a guess, made by putting other elements into another crystal's structure, and relaxing or resizing it with learned potentials"}, "ground_state": {"method": "r²SCAN", "program": "dft", "energy_above_hull_meV_per_atom": 0, "magnetic_order": "none"}, "notes_on_the_results": {"notes": ["The static permittivity is too unsure to count as a result. A polar vibration, at 16 cm⁻¹, is too near zero to tell whether the crystal would distort, since for such a vibration a real frequency under 25 cm⁻¹ can't be told from an imaginary one. As calculated, the static permittivity would be 5.21 in the plane of a and b and 3.39 along c, with a mean of 4.60. The polar vibrations' mean frequency, weighted by what each adds and taken over inverse squares, is only roughly 26 cm⁻¹.", "The lowest optical vibration's kinetic energy is 64% F and 34% As, and the highest one's 74% F and 25% As.", "The stiffness against its softest strain is too small, or too uncertain, to tell whether the structure is mechanically stable."]}, "run_times": {"this_property": ["r²SCAN DFPT Γ-point phonons, permittivity and Born charges with their ground state (30 atoms, 16 k-points): 17 min on 16 vCPUs (Intel Xeon)."]}}